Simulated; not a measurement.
{"material": "Pnma YF₃(010) on F-43m YNiBi(110)", "family": "junctions of semiconductors and insulators", "design": {"substrate": "YNiBi", "film": "YF3", "fit": 1}, "method": "One abrupt interface between two stoichiometric slabs in vacuum, at 0 K, with the film strained to the substrate. Indices are on the axes of each space group's standard setting. Each crystal was relaxed beforehand in r²SCAN+rVV10 in VASP. The learned potential PET-MAD ranked its faces and endings, and with D3 chose the arrangement, and but for magnetic metals and some other magnets set the film's thinning and inner displacements and each slab's far face, which DFT holds as they are. r²SCAN+rVV10 in our DFT code (PAW, 480 eV, dipole correction) relaxed up to 6 Å on each side of the interface, and the same atoms of each slab alone, for up to three pairs of endings. The values are those of the pair with the highest work of separation less the cost of its two cuts, which is the potential's less what the bare slabs gain in DFT. Band edges are those of the unstrained bulk crystals in HSE06, plus any spin–orbit shift from r²SCAN in VASP, lined up by the atoms' potentials in each slab's middle, and followed to the interface along any field there.", "check_against_measurements": {"summary": "The valence offsets were compared with published measurements on 103 pairs, whatever face was measured, and the conduction offsets on 40, many of them derived from measured gaps. They were 0.91 and 0.93 eV off (root mean square). Half of the valence offsets were within 0.38 eV, but 19 missed by over 1 eV, and the worst by 3.9 eV. Sorted afterwards, those with a face that is said to be made neutral by a partly filled plane, or with a warning of a field, did no better than predicting no change, and those with a gap of over 6 eV were about 1.2 eV off. The work and the dipole are unchecked. About a fifth of the library was added after this comparison: most of its magnets, ordered alloys and semimetals, every crystal of over 24 atoms, and those with Pr, Nd or a noble gas.", "properties": {"valence offset": {"bar": "missed, with a mean error in a change of 0.92 eV, against a bar of 0.35 and 1.76 for predicting no change", "least_change_taken_as_resolved": "0.95 eV"}, "conduction offset": {"bar": "missed, with a mean error in a change of 0.70 eV, against a bar of 0.35 and 1.42 for predicting no change", "least_change_taken_as_resolved": "0.95 eV"}}}, "known_limit": "Our DFT code often warns that a k-mesh, which is shifted off Γ, lacks the crystal's symmetry. For 107 bulk crystals with that warning, the HSE06 gaps were within 0.1 eV of VASP's. Its effect on the slabs is untested.", "warnings": ["Spin–orbit coupling may close or invert YNiBi's gap, which these edges don't allow for, so they may be out by a few tenths of an eV.", "Nothing tests how far the two crystals would react in time, or whether this interface could be grown. Other faces, endings or oxygen contents can give very different values."], "caution": "Some of these results are doubtful; see the notes after them.", "substrate": {"formula": "YNiBi", "space_group": "F-43m", "lattice_lengths_A": [6.427, 6.427, 6.427], "face": "(110)", "cells_in_the_ending": 1, "outer_planes_before_relaxing": "YNiBi, YNiBi at 2.3 Å", "on_the_relaxed_bare_face": "each element's outermost atom lies at a depth of 0.0 Å for Bi, 0.2 Å for Y and 0.4 Å for Ni", "hse06_gap_eV": 0.22, "r2scan_rvv10_gap_without_spin_orbit_coupling_eV": 0.3, "spin_orbit_coupling_included": true, "bare_ionisation_energy_eV": 3.68, "bare_electron_affinity_eV": 3.46}, "film": {"formula": "YF3", "space_group": "Pnma", "lattice_lengths_A": [6.37, 6.835, 4.34], "face": "(010)", "cells_in_the_ending": 1, "outer_planes_before_relaxing": "F₂, Y₂F₂ at 1.3 Å, F₂ at 2.6 Å", "on_the_relaxed_bare_face": "each element's outermost atom lies at a depth of 0.0 Å for F and 1.2 Å for Y", "note": "The lattice lengths are the unstrained crystal's, and the bare levels the strained film's.", "hse06_gap_eV": 10.31, "r2scan_rvv10_gap_without_spin_orbit_coupling_eV": 8.72, "spin_orbit_coupling_included": true, "bare_ionisation_energy_eV": 10.75, "bare_electron_affinity_eV": 0.43}, "fit": "1 cell of YF₃(010) on 1 of YNiBi(110), with [001] along [1-10], in 29.2 Å² and 78 atoms; the film is strained by +4.7% and +0.9% in the plane and −1.4% along its normal", "values": {"valence_offset_eV": -7.13, "conduction_offset_eV": 2.96, "work_of_separation_J_per_m2": 0.73, "shortest_distance_across_A": 2.29, "interface_dipole_eV": -0.07, "alignment": "straddling (type I), with the lower conduction edge in YNiBi and the higher valence edge in YNiBi"}, "standard_errors": {}, "definitions": {"valence_offset_eV": "The film's valence edge less the substrate's.", "conduction_offset_eV": "The film's conduction edge less the substrate's.", "work_of_separation_J_per_m2": "The energy to part the interface into two relaxed slabs, with the film still strained.", "shortest_distance_across_A": "The shortest distance between an atom of the substrate and one of the film.", "interface_dipole_eV": "How far joining raises the film's levels against the substrate's, from where a common vacuum level puts them."}, "search": ["the learned potential PET-MAD, with D3's dispersion, relaxed 32 placings, and has a work of separation of 0.90 J/m² for this one", "YNiBi ends, before relaxing and in one cell of its face, in YNiBi, YNiBi at 2.3 Å", "YF₃ ends, before relaxing and in one cell of its face, in F₂, Y₂F₂ at 1.3 Å, F₂ at 2.6 Å"], "other_endings": [], "bonding": "shortest distance across 2.29 Å (F–Y, the film's atom first); contacts within 1.17 times their covalent radii and 0.7 Å of both atoms' shortest: F–Y 10.3 per nm² at 2.29–2.78 Å, Y–Bi 3.4 per nm² at 3.23 Å, Y–Ni 3.4 per nm² at 3.38 Å", "structure": {"cell_A": [[4.545, 0.0, 0.0], [0.0, 6.427, 0.0], [0.0, 0.0, 56.0]], "symbols": "Y Ni Bi Y Ni Bi Y Ni Bi Y Ni Bi Y Ni Bi Y Ni Bi Y Ni Bi Y Ni Bi Y Ni Bi Y Ni Bi F F Y Y F F F F F F Y Y F F F F F F Y Y F F F F F F Y Y F F F F F F Y Y F F F F F F Y Y F F F F", "substrate_atoms": 30, "positions_from_the_learned_potential_A": [[2.27, 3.21, 7.29], [4.54, 1.53, 7.44], [2.27, 0.04, 7.11], [4.54, 6.43, 9.5], [2.27, 4.82, 9.49], [4.54, 3.23, 9.52], [2.27, 3.21, 11.8], [0.0, 1.61, 11.8], [2.27, 0.0, 11.8], [0.0, 0.0, 14.07], [2.27, 4.82, 14.07], [0.0, 3.21, 14.07], [2.27, 3.21, 16.34], [0.0, 1.61, 16.34], [2.27, 0.0, 16.34], [0.0, 0.0, 18.62], [2.27, 4.82, 18.62], [0.0, 3.21, 18.62], [2.27, 3.21, 20.89], [0.0, 1.61, 20.89], [2.27, 0.0, 20.89], [0.0, 6.42, 23.19], [2.27, 4.84, 23.14], [0.0, 3.21, 23.14], [2.28, 3.21, 25.35], [4.54, 1.58, 25.5], [2.27, 0.04, 25.51], [4.5, 0.06, 27.95], [2.29, 4.72, 27.5], [0.03, 3.3, 27.6], [0.51, 2.43, 48.89], [1.32, 5.64, 48.89], [1.74, 1.02, 47.65], [0.1, 4.24, 47.65], [2.64, 3.2, 47.73], [3.75, 6.42, 47.73], [1.41, 5.57, 46.33], [0.43, 2.36, 46.34], [2.66, 1.23, 45.53], [3.72, 4.44, 45.53], [2.3, 5.76, 44.25], [4.08, 2.55, 44.25], [1.59, 3.6, 44.23], [0.25, 0.39, 44.23], [3.74, 4.46, 42.98], [2.64, 1.25, 42.98], [0.37, 2.36, 42.13], [1.47, 5.58, 42.13], [1.8, 1.07, 40.87], [0.03, 4.28, 40.87], [2.51, 3.24, 40.87], [3.88, 0.02, 40.87], [1.47, 5.58, 39.61], [0.37, 2.36, 39.61], [2.64, 1.25, 38.76], [3.74, 4.47, 38.76], [2.31, 5.76, 37.5], [4.08, 2.55, 37.5], [1.6, 3.59, 37.5], [0.23, 0.38, 37.5], [3.74, 4.46, 36.24], [2.64, 1.25, 36.24], [0.37, 2.36, 35.39], [1.47, 5.58, 35.39], [1.85, 1.09, 34.15], [0.02, 4.28, 34.19], [2.53, 3.22, 34.17], [3.84, 0.02, 34.16], [1.31, 5.68, 32.78], [0.5, 2.44, 32.78], [2.87, 1.17, 31.96], [3.58, 4.45, 32.17], [2.22, 5.75, 30.77], [4.08, 2.7, 30.73], [1.86, 3.51, 30.58], [0.76, 0.93, 30.26], [4.36, 5.13, 30.04], [3.03, 0.98, 29.38]], "relaxed_positions_A": [[2.27, 3.21, 7.29], [4.54, 1.53, 7.44], [2.27, 0.04, 7.11], [4.54, 6.43, 9.5], [2.27, 4.82, 9.49], [4.54, 3.23, 9.52], [2.27, 3.21, 11.8], [0.0, 1.61, 11.8], [2.27, 0.0, 11.8], [0.0, 0.0, 14.07], [2.27, 4.82, 14.07], [0.0, 3.21, 14.07], [2.27, 3.21, 16.34], [0.0, 1.61, 16.34], [2.27, 0.0, 16.34], [0.0, 0.0, 18.62], [2.27, 4.82, 18.62], [0.0, 3.21, 18.62], [2.27, 3.21, 20.89], [0.0, 1.61, 20.89], [2.27, 0.0, 20.89], [-0.0, 6.42, 23.18], [2.27, 4.83, 23.14], [-0.0, 3.21, 23.14], [2.27, 3.22, 25.39], [4.53, 1.57, 25.43], [2.26, 0.06, 25.48], [4.47, 0.05, 27.89], [2.27, 4.82, 27.5], [0.02, 3.3, 27.59], [0.54, 2.42, 48.89], [1.35, 5.63, 48.89], [1.76, 1.01, 47.66], [0.12, 4.23, 47.66], [2.66, 3.19, 47.73], [3.77, 6.41, 47.74], [1.43, 5.56, 46.34], [0.45, 2.35, 46.34], [2.69, 1.22, 45.54], [3.75, 4.43, 45.54], [2.33, 5.75, 44.26], [4.1, 2.54, 44.26], [1.61, 3.59, 44.24], [0.27, 0.37, 44.24], [3.77, 4.45, 42.99], [2.66, 1.24, 42.99], [0.39, 2.35, 42.14], [1.5, 5.56, 42.14], [1.83, 1.06, 40.88], [0.06, 4.27, 40.88], [2.53, 3.23, 40.88], [3.9, 0.01, 40.88], [1.49, 5.57, 39.62], [0.39, 2.35, 39.62], [2.66, 1.24, 38.77], [3.77, 4.46, 38.77], [2.33, 5.75, 37.51], [4.1, 2.54, 37.51], [1.63, 3.58, 37.51], [0.26, 0.37, 37.51], [3.77, 4.45, 36.25], [2.66, 1.24, 36.25], [0.39, 2.35, 35.4], [1.5, 5.56, 35.4], [1.87, 1.07, 34.13], [0.05, 4.26, 34.17], [2.57, 3.2, 34.21], [3.86, -0.0, 34.21], [1.34, 5.66, 32.81], [0.53, 2.43, 32.81], [2.9, 1.15, 32.03], [3.6, 4.44, 32.19], [2.24, 5.74, 30.76], [4.09, 2.69, 30.73], [1.87, 3.51, 30.62], [0.79, 0.93, 30.38], [4.35, 5.12, 30.05], [3.08, 0.97, 29.47]], "largest_force_eV_per_A": 0.048}, "notes_on_the_results": {"warnings": ["The joined cell has next to no gap in r²SCAN, so the offsets depend on how the states there are filled."]}, "run_times": ["structure search with the learned potential PET-MAD and D3 (78 atoms): 166 s on 16 vCPUs (AMD EPYC).", "r²SCAN+rVV10 potentials and edges of a bulk crystal in our DFT code, 2 runs (3 to 16 atoms): 5 to 10 s each on 16 vCPUs (AMD EPYC).", "HSE06 band edges of a bulk crystal in our DFT code, 2 runs (3 to 16 atoms): 9 to 12 s each on 16 vCPUs (AMD EPYC, Intel Xeon).", "r²SCAN+rVV10 relaxation of a slab in our DFT code, 3 runs (30 to 78 atoms): 69 to 301 s each on 16 vCPUs (Intel Xeon).", "r²SCAN+rVV10 single point of a slab in our DFT code, 3 runs (30 to 78 atoms): 26 to 90 s each on 16 vCPUs (Intel Xeon)."]}